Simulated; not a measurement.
{"film": "amorphous In–Ga–Zn oxide (In:Ga:Zn = 5:1:3)", "defect": "an oxygen vacancy", "series": "Oxygen vacancies in amorphous In–Ga–Zn oxide (In:Ga:Zn = 5:1:3), from site to site", "method": "Plane-wave PAW DFT in our DFT code, at the one k-point (¼, ¼, ¼) and at the film's own fixed lattice. r²SCAN found the structures, with the middle of a smooth cutoff at 330 eV in the searches and then at 540 eV. HSE06, DD-PBE0 and HISS are single points at those structures, at 510 eV. DD-PBE0 has 1/ε∞ = 0.255 of exact exchange, by the film's calculated ε∞, and HISS is a double range-separated hybrid. An even number of electrons was relaxed without spin, and then tested for a lower magnetic state in r²SCAN, but in the hybrids only at saddles with a narrow gap. \"HSE06, relaxed\" is no single point, but has each structure converged again in HSE06. At each charge DFT relaxed starting structures about the site, and for a full shell that stayed there a learned potential proposed more. The lowest form at the site was taken, which needn't be the lowest in the cell. Where hops were searched, it then settled, step by step, into any lower minimum that it reaches with its electrons kept, either over less than 0.2 eV or, if that minimum is no hop away, by a way no higher than its lowest hop. Values are for the settled form unless they say otherwise. A vacancy lies at that O site of the perfect film which is left over when all O are matched to those by the least movement, so it can move while trapped electrons stay on some of the same metals. An ionised one often settles at another site, and its main level then includes that move. Annealing, which wasn't done, would let an ionised one find lower sites and the glass close up further about it, and so raise its levels. A hop moves an O or H by over 1.5 Å to another site, or changes what an H is bonded to. It keeps any trapped electrons at every minimum and saddle on its way, and in r²SCAN has a barrier back of at least 0.15 eV. Its barrier is r²SCAN's highest saddle over the start, with no zero-point energy or correction for images. Where it has several, those within 0.1 eV of that one were tested too, and some lower ones, as where its prefactor is large. Its rate adds the waiting time over any of them that lengthens the wait by a quarter or more in some method. An untested one may still be the slowest. A rate is along that one way, and counts no time in any minimum but the start. A hop's end may fall further. A single hop may be undone, so these aren't the activation energies of diffusion. Climbing-image nudged elastic bands (NEBs) ran towards the likeliest neighbouring minima. A saddle was sought at each hump, and any that converged was relaxed down both sides, until saddles, or NEBs with no hump, joined the two ends, or a few rounds had run. The lowest hops found are given, with each sort of end in turn. Rates are from harmonic transition-state theory with quantum modes and no thermal expansion, times Skodje and Truhlar's tunnelling factor for a parabolic barrier. A prefactor is one saddle's rate divided by exp(−barrier/kT), so it includes the zero-point energy, which the barrier leaves out. Every method's rate has r²SCAN's prefactor, in which any other mode within 15 cm⁻¹ of zero counts as 15. The modes are the whole cell's, at the lower cutoff. Structures and charges are r²SCAN's. In, Ga and Zn count as bonded to O within 2.65, 2.35 and 2.5 Å, and to H within 2.45, 2.2 and 2.25. A bond to O is broken or made if it passes that by 0.15 Å on both sides. Coordinates are in Å from the O, the vacant site, the H or the middle of two H.", "film's_making": "The film is modelled by 6 cubic, periodic and stoichiometric cells of 168 atoms, with no surface and no hydrogen of their own. A learned potential cooled each from a melt, at 10 K/ps from 1,900 to 700 K, at no pressure. 2 more of this film's cells were dropped for beginning to crystallise. r²SCAN relaxed the cells to zero pressure, though a cube keeps a shear stress of about 1 GPa, and aged them: it put a vacancy (neutral, and +2) or a proton at each O, or a hydride beside each metal atom, relaxed, undid that and relaxed again, and kept any form that was over 0.04 eV lower with no O–O or metal–metal bond. A wider search can still find lower ones. A sputtered or ALD film isn't made so, and its structure may differ.", "known_errors": "At 34 sites r²SCAN's search was repeated with twice the effort and another seed. Of their 50 lowest barriers, 37 stayed within 0.05 eV. The rest moved by a median of 24%, and three several-fold, mostly as the defect began in another form. At the full cutoff and with opposite finite differences, 12 hops' r²SCAN prefactors moved by 0.08 of a decade (root mean square; 20%), but the harmonic approximation itself wasn't tested. Converged again in cells eight times as large, in r²SCAN at the lower cutoff, 61 barriers moved by 0.10 eV (root mean square; 12% of their mean), and most where the defect rearranges the film widely. Nine more had saddles whose filled level lay over r²SCAN's conduction edge or within 0.3 eV of it, and at least four of those ionised. Even with their electrons kept at the defect, the nine fell by 25% on average (17% in HSE06 at those structures), and two by over 75%. At the same structures, 31 r²SCAN barriers differed in VASP by 0.05 eV (root mean square; 6%). Against the RPA at the same structures, 36 barriers of defects with H were on average 12% lower in r²SCAN, and 7 to 8% in HSE06 and DD-PBE0, while HISS's scattered by 12%. For 24 of bare vacancies, the root mean square difference was 5% in HSE06 and DD-PBE0, 10% in r²SCAN and 14% in HISS. ", "lab_check": "We found no measured barrier or rate that is known to be this defect's, so these values are unchecked. Models of films' anneals and transistors' drift that were built on like calculations have missed their tests against measurements.", "cell": {"atoms": "In40 Ga8 Zn24 O96", "side_Å": 12.96, "film's_density_g/cm³": 6.31}, "site": "cell 3, site 125 (In4), an O that was chosen at random, apart from its cell's others", "charges": [{"charge": "+2", "start": {"vacant_O_site_in_the_perfect_film": {"its_metals_(and_how_many_O_each_has)": "In at 2.10 Å (5 O), In at 2.16 Å (5 O), In at 2.27 Å (6 O), In at 2.28 Å (5 O)", "Bader_charge_e": -1.28, "electron's_potential_energy_over_the_mean_at_O_eV": -0.19}}, "search": "13 relaxations at neighbouring places, 18 NEBs and 28 saddles", "hops": [{"hop": "the vacancy moves", "saddles_on_the_way": 1, "film's_change": {"furthest_move": "O by 1.85 Å", "move_over_0.5_Å": "2 O and 1 In", "bonds_broken": "3 In–O", "bonds_made": "4 In–O"}, "saddle": {"its_unstable_mode_moves_most": "O", "moving_O's_metals": "In at 2.01 Å (5 O), In at 2.06 Å (5 O)", "atoms_within_3.5_Å_of_the_moving_O_xyz": "O 0.00 0.00 0.00; In -0.30 -1.38 -1.43; In -0.09 2.05 -0.14; Zn 1.40 -1.43 1.75; O -0.35 1.74 1.99; O -0.60 -1.47 2.23; In -1.77 0.30 2.29; O 0.45 2.17 -2.26; O -2.11 2.26 -0.82; O 1.68 -2.13 -1.80; O -2.40 -1.37 -1.74; O 3.13 -1.10 0.81; In -3.06 0.57 -1.44", "imaginary_wavenumber_cm⁻¹": 110}, "end": {"metals_about_the_emptied_site": "In3"}, "end_over_the_start_eV": {"r²SCAN": -0.33, "HSE06": -0.33, "DD-PBE0": -0.34, "HISS": -0.38, "HSE06, relaxed": -0.35}, "barrier_eV": {"r²SCAN": 0.62, "HSE06": 0.6, "DD-PBE0": 0.6, "HISS": 0.6, "HSE06, relaxed": 0.59}, "barrier's_range_across_methods": {"eV": 0.02, "percent_of_their_mean": 4}, "zero-point_change_eV": 0.0, "rates": {"100 °C": {"prefactor_THz": 7.1, "log10_of_the_rate_per_second": {"r²SCAN": 4.5, "HSE06": 4.7, "DD-PBE0": 4.7, "HISS": 4.8, "HSE06, relaxed": 4.8}, "range_in_decades": 0.3}, "250 °C": {"prefactor_THz": 7.7, "log10_of_the_rate_per_second": {"r²SCAN": 7.0, "HSE06": 7.1, "DD-PBE0": 7.1, "HISS": 7.1, "HSE06, relaxed": 7.2}, "range_in_decades": 0.2}, "400 °C": {"prefactor_THz": 8.0, "log10_of_the_rate_per_second": {"r²SCAN": 8.3, "HSE06": 8.4, "DD-PBE0": 8.4, "HISS": 8.4, "HSE06, relaxed": 8.5}, "range_in_decades": 0.2}}}, {"hop": "the vacancy moves", "saddles_on_the_way": 1, "film's_change": {"furthest_move": "O by 1.93 Å", "move_over_0.5_Å": "1 O", "bonds_broken": "2 In–O", "bonds_made": "1 In–O"}, "saddle": {"its_unstable_mode_moves_most": "O", "moving_O's_metals": "In at 2.02 Å (4 O), In at 2.02 Å (5 O)", "atoms_within_3.5_Å_of_the_moving_O_xyz": "O 0.00 0.00 0.00; In -1.02 1.56 -0.76; In 1.89 -0.35 -0.61; In -0.74 -2.62 -0.64; O -2.67 0.82 0.18; O -0.97 -2.26 1.41; O 1.47 -2.44 -0.21; In 0.21 1.14 2.79; O 1.57 -0.52 2.74; O 1.73 0.20 -2.72; O 3.01 1.16 0.37; O 0.05 3.24 -0.30; In -2.87 -1.07 1.24; O -0.84 1.54 -2.87; In 1.13 -2.52 1.93; In -0.34 -0.49 -3.39", "imaginary_wavenumber_cm⁻¹": 150}, "end": {"metals_about_the_emptied_site": "In4"}, "end_over_the_start_eV": {"r²SCAN": 0.29, "HSE06": 0.37, "DD-PBE0": 0.37, "HISS": 0.48, "HSE06, relaxed": 0.37}, "barrier_eV": {"r²SCAN": 0.67, "HSE06": 0.75, "DD-PBE0": 0.75, "HISS": 0.88, "HSE06, relaxed": 0.75}, "barrier's_range_across_methods": {"eV": 0.21, "percent_of_their_mean": 27}, "zero-point_change_eV": -0.04, "rates": {"100 °C": {"prefactor_THz": 43.0, "log10_of_the_rate_per_second": {"r²SCAN": 4.5, "HSE06": 3.5, "DD-PBE0": 3.5, "HISS": 1.7, "HSE06, relaxed": 3.6}, "range_in_decades": 2.8}, "250 °C": {"prefactor_THz": 38.0, "log10_of_the_rate_per_second": {"r²SCAN": 7.1, "HSE06": 6.4, "DD-PBE0": 6.3, "HISS": 5.1, "HSE06, relaxed": 6.4}, "range_in_decades": 2.0}, "400 °C": {"prefactor_THz": 36.0, "log10_of_the_rate_per_second": {"r²SCAN": 8.5, "HSE06": 8.0, "DD-PBE0": 7.9, "HISS": 7.0, "HSE06, relaxed": 8.0}, "range_in_decades": 1.5}}}, {"hop": "the vacancy moves", "saddles_on_the_way": 1, "film's_change": {"furthest_move": "O by 2.07 Å", "move_over_0.5_Å": "8 O and 1 Ga", "bonds_broken": "4 In–O, 2 Ga–O and 1 Zn–O", "bonds_made": "3 In–O, 1 Ga–O and 3 Zn–O"}, "saddle": {"its_unstable_mode_moves_most": "O", "moving_O's_metals": "In at 2.08 Å (5 O), Zn at 2.08 Å (5 O), In at 2.13 Å (6 O)", "atoms_within_3.5_Å_of_the_moving_O_xyz": "O 0.00 0.00 0.00; In -0.95 0.25 1.83; Zn -0.78 -0.44 -1.87; In 1.73 0.87 -0.88; In 1.56 -2.00 0.94; O 1.89 -1.65 -1.09; O -0.36 -1.89 1.95; O 0.74 2.70 -0.97; O 0.79 0.48 -2.87; O -1.30 -2.36 -1.46; O -1.72 1.55 -2.09; Ga -1.08 2.79 -0.96; O 2.72 1.27 0.94; O -2.98 0.36 1.13; O 0.08 1.94 2.81; In -1.31 -3.15 0.56", "imaginary_wavenumber_cm⁻¹": 64}, "end": {"metals_about_the_emptied_site": "In2GaZn"}, "end_over_the_start_eV": {"r²SCAN": 0.26, "HSE06": 0.15, "DD-PBE0": 0.14, "HISS": -0.01, "HSE06, relaxed": 0.13}, "barrier_eV": {"r²SCAN": 0.68, "HSE06": 0.66, "DD-PBE0": 0.66, "HISS": 0.63, "HSE06, relaxed": 0.66}, "barrier's_range_across_methods": {"eV": 0.05, "percent_of_their_mean": 7}, "zero-point_change_eV": -0.01, "rates": {"100 °C": {"prefactor_THz": 9.1, "log10_of_the_rate_per_second": {"r²SCAN": 3.8, "HSE06": 4.0, "DD-PBE0": 4.0, "HISS": 4.5, "HSE06, relaxed": 4.0}, "range_in_decades": 0.7}, "250 °C": {"prefactor_THz": 9.6, "log10_of_the_rate_per_second": {"r²SCAN": 6.5, "HSE06": 6.6, "DD-PBE0": 6.6, "HISS": 6.9, "HSE06, relaxed": 6.6}, "range_in_decades": 0.5}, "400 °C": {"prefactor_THz": 9.8, "log10_of_the_rate_per_second": {"r²SCAN": 7.9, "HSE06": 8.0, "DD-PBE0": 8.0, "HISS": 8.3, "HSE06, relaxed": 8.0}, "range_in_decades": 0.4}}}]}, {"charge": "0", "start": {"vacant_O_site_in_the_perfect_film": {"its_metals_(and_how_many_O_each_has)": "In at 2.10 Å (5 O), In at 2.16 Å (5 O), In at 2.27 Å (6 O), In at 2.28 Å (5 O)", "Bader_charge_e": -1.28, "electron's_potential_energy_over_the_mean_at_O_eV": -0.19}, "trapped_electrons": {"of_the_highest_filled_level": "In with 4 O has 27% (and gains 0.80 e), In with 4 O has 6% (and gains 0.18 e), In with 5 O has 4% (and gains 0.11 e)", "closest_of_those_metals": "In–In at 2.99 Å, against 3.13 in the perfect film"}}, "search": "14 relaxations at neighbouring places, 12 NEBs and 14 saddles", "ionising": "It can give electrons to the conduction band. In r²SCAN the lowest such way found has its top 0.63 eV over the start. That is only an upper bound, and has no rate, since the band lies well over its true edge at this k-point. That way is lower than any hop that was found at this charge, so in r²SCAN it would probably ionise first.", "hops": [{"hop": "the vacancy moves", "saddles_on_the_way": 1, "film's_change": {"furthest_move": "O by 2.25 Å", "move_over_0.5_Å": "1 O", "bonds_broken": "1 Ga–O", "bonds_made": "2 In–O"}, "saddle": {"its_unstable_mode_moves_most": "O", "moving_O's_metals": "In at 2.02 Å (4 O), In at 2.08 Å (5 O), In at 2.39 Å (5 O)", "atoms_within_3.5_Å_of_the_moving_O_xyz": "O 0.00 0.00 0.00; In -1.21 -0.94 -1.32; In 1.93 0.76 0.02; In 0.06 -0.91 2.21; O 1.70 0.30 2.18; O -1.56 0.37 2.37; Ga -0.60 2.96 -0.73; O 2.17 0.86 -2.18; O -2.87 -1.55 -0.31; In 1.45 -2.72 -1.16; O -0.62 -2.93 -1.71; O -0.62 3.24 1.03", "imaginary_wavenumber_cm⁻¹": 153}, "end": {"trapped_electrons": {"of_the_highest_filled_level": "In with 4 O has 17% (and gains 0.56 e), Ga with 3 O has 16% (and gains 0.62 e)", "closest_of_those_metals": "In–Ga at 2.92 Å, against 3.70 in the perfect film"}, "metals_about_the_emptied_site": "In2Ga"}, "end_over_the_start_eV": {"r²SCAN": -0.08, "HSE06": -0.05, "DD-PBE0": -0.06, "HISS": -0.06, "HSE06, relaxed": -0.05}, "barrier_eV": {"r²SCAN": 1.55, "HSE06": 1.76, "DD-PBE0": 1.82, "HISS": 2.13, "HSE06, relaxed": 1.73}, "barrier's_range_across_methods": {"eV": 0.58, "percent_of_their_mean": 32}, "zero-point_change_eV": -0.06, "rates": {"100 °C": {"prefactor_THz": 430.0, "log10_of_the_rate_per_second": {"DD-PBE0": -10.0, "HSE06, relaxed": -8.7}, "range_in_decades": 1.3}, "250 °C": {"prefactor_THz": 390.0, "log10_of_the_rate_per_second": {"DD-PBE0": -3.0, "HSE06, relaxed": -2.1}, "range_in_decades": 0.9}, "400 °C": {"prefactor_THz": 370.0, "log10_of_the_rate_per_second": {"DD-PBE0": 0.9, "HSE06, relaxed": 1.6}, "range_in_decades": 0.7}}, "notes": ["At the saddle, in r²SCAN, HSE06 and HISS, the highest filled level lies over the conduction edge or within 0.3 eV of it, so in a larger cell the band may take its electrons."]}]}], "note_on_the_runs": "A run of rough relaxations has up to four, with the time of all and the steps of the longest.", "run_times": ["rough r²SCAN relaxations of a search, in our DFT code, 8 runs (167 atoms): 133 to 448 s each on 8 vCPUs (AMD EPYC).", "rough r²SCAN bands, with their saddles and descents, in our DFT code, 30 runs (167 atoms): 273 to 1,215 s each on 8 vCPUs (AMD EPYC, Intel Xeon).", "r²SCAN saddle search and single point, in our DFT code, 5 runs (167 atoms): 208 to 347 s each on 8 vCPUs (AMD EPYC, Intel Xeon).", "single points in HSE06, DD-PBE0, HISS, with the search for lower states, in our DFT code, 8 runs (167 atoms): 36 to 116 s each on one H200.", "HSE06 saddle search and single point, in our DFT code, 4 runs (167 atoms): 27 to 39 s each on one H200.", "r²SCAN relaxation and single point, in our DFT code, 4 runs (167 atoms): 159 to 251 s each on 8 vCPUs (AMD EPYC, Intel Xeon).", "HSE06 relaxation and single point, in our DFT code (167 atoms): 22 s on one H100.", "the whole cell's rough r²SCAN force constants, by finite differences, in our DFT code, 6 runs (167 atoms): 153 to 182 s each on one H200.", "HSE06 relaxation and single point, in our DFT code, 3 runs (167 atoms): 19 to 25 s each on one H200."]}